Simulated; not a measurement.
{"material": "P-4m2 Ga₂AsP(100) [zincblende (110)] on I-42m Zr₃GeO₈(101)", "family": "junctions of semiconductors and insulators", "design": {"substrate": "Zr3GeO8", "film": "Ga2AsP", "fit": 1}, "method": "One abrupt interface between two stoichiometric slabs in vacuum, at 0 K, with the film strained to the substrate. Indices are on the axes of each space group's standard setting. Each crystal was relaxed beforehand in r²SCAN+rVV10 in VASP. The learned potential PET-MAD ranked its faces and endings, and with D3 chose the arrangement, and but for magnetic metals and some other magnets set the film's thinning and inner displacements and each slab's far face, which DFT holds as they are. r²SCAN+rVV10 in our DFT code (PAW, 480 eV, dipole correction) relaxed up to 6 Å on each side of the interface, and the same atoms of each slab alone, for up to three pairs of endings. The values are those of the pair with the highest work of separation less the cost of its two cuts, which is the potential's less what the bare slabs gain in DFT. Band edges are those of the unstrained bulk crystals in HSE06, plus any spin–orbit shift from r²SCAN in VASP, lined up by the atoms' potentials in each slab's middle, and followed to the interface along any field there.", "check_against_measurements": {"summary": "The valence offsets were compared with published measurements on 103 pairs, whatever face was measured, and the conduction offsets on 40, many of them derived from measured gaps. They were 0.91 and 0.93 eV off (root mean square). Half of the valence offsets were within 0.38 eV, but 19 missed by over 1 eV, and the worst by 3.9 eV. Sorted afterwards, those with a face that is said to be made neutral by a partly filled plane, or with a warning of a field, did no better than predicting no change, and those with a gap of over 6 eV were about 1.2 eV off. The work and the dipole are unchecked. About a fifth of the library was added after this comparison: most of its magnets, ordered alloys and semimetals, every crystal of over 24 atoms, and those with Pr, Nd or a noble gas.", "properties": {"valence offset": {"bar": "missed, with a mean error in a change of 0.92 eV, against a bar of 0.35 and 1.76 for predicting no change", "least_change_taken_as_resolved": "0.95 eV"}, "conduction offset": {"bar": "missed, with a mean error in a change of 0.70 eV, against a bar of 0.35 and 1.42 for predicting no change", "least_change_taken_as_resolved": "0.95 eV"}}}, "known_limit": "Our DFT code often warns that a k-mesh, which is shifted off Γ, lacks the crystal's symmetry. For 107 bulk crystals with that warning, the HSE06 gaps were within 0.1 eV of VASP's. Its effect on the slabs is untested.", "warnings": ["Under this face, Ga₂AsP's ordered cell has planes with unlike shares of As and P, where a random alloy's are alike. So its bare levels and the values belong to this ordering and ending, and needn't be the alloy's.", "Ga₂AsP is a small ordered cell, which stands for a crystal whose mixed atoms are usually disordered. Its gap and band edges may differ from a random one's by a few tenths of an eV.", "Nothing tests how far the two crystals would react in time, or whether this interface could be grown. Other faces, endings or oxygen contents can give very different values."], "substrate": {"formula": "Zr3GeO8", "space_group": "I-42m", "lattice_lengths_A": [5.009, 5.009, 10.454], "face": "(101)", "cells_in_the_ending": 1, "outer_planes_before_relaxing": "ZrO, O₂ at 0.8 Å, Ge at 1.4 Å, O₂ at 2.0 Å", "on_the_relaxed_bare_face": "each element's outermost atom lies at a depth of 0.0 Å for O, 0.6 Å for Zr and 1.2 Å for Ge", "hse06_gap_eV": 5.72, "r2scan_rvv10_gap_without_spin_orbit_coupling_eV": 4.58, "spin_orbit_coupling_included": true, "bare_ionisation_energy_eV": 7.28, "bare_electron_affinity_eV": 1.57}, "film": {"formula": "Ga2AsP", "space_group": "P-4m2", "lattice_lengths_A": [3.912, 3.912, 5.561], "face": "(100)", "cells_in_the_ending": 1, "outer_planes_before_relaxing": "GaP, GaAs at 2.0 Å", "on_the_relaxed_bare_face": "each element's outermost atom lies at a depth of 0.0 Å for P, 0.6 Å for Ga and 2.1 Å for As", "note": "The lattice lengths are the unstrained crystal's, and the bare levels the strained film's.", "hse06_gap_eV": 1.76, "r2scan_rvv10_gap_without_spin_orbit_coupling_eV": 1.45, "spin_orbit_coupling_included": true, "bare_ionisation_energy_eV": 5.41, "bare_electron_affinity_eV": 3.65}, "fit": "4 cells of Ga₂AsP(100) on 3 of Zr₃GeO₈(101), with [021] along [1-3-1], in 87.1 Å² and 240 atoms; the film is strained by +4.2% and −4.0% in the plane and −0.7% along its normal", "values": {"valence_offset_eV": 2.68, "conduction_offset_eV": -1.27, "work_of_separation_J_per_m2": 1.05, "shortest_distance_across_A": 1.91, "interface_dipole_eV": 0.81, "alignment": "straddling (type I), with the lower conduction edge in Ga₂AsP and the higher valence edge in Ga₂AsP"}, "standard_errors": {"work_of_separation_J_per_m2": 0.09, "valence_offset_eV": 0.29, "conduction_offset_eV": 0.29, "interface_dipole_eV": 0.07, "shortest_distance_across_A": 0.02}, "definitions": {"valence_offset_eV": "The film's valence edge less the substrate's.", "conduction_offset_eV": "The film's conduction edge less the substrate's.", "work_of_separation_J_per_m2": "The energy to part the interface into two relaxed slabs, with the film still strained.", "shortest_distance_across_A": "The shortest distance between an atom of the substrate and one of the film.", "interface_dipole_eV": "How far joining raises the film's levels against the substrate's, from where a common vacuum level puts them.", "standard_errors": "Rough allowances for tied endings, a field in a slab, charge in r²SCAN's bands or a semimetal's gap on the k-mesh. They aren't statistical, and leave out the method's own error."}, "search": ["the learned potential PET-MAD, with D3's dispersion, relaxed 96 placings of 6 pairs of endings, and has a work of separation of 1.10 J/m² for this one", "Zr₃GeO₈ ends, before relaxing and in one cell of its face, in ZrO, O₂ at 0.8 Å, Ge at 1.4 Å, O₂ at 2.0 Å", "Ga₂AsP ends, before relaxing and in one cell of its face, in GaP, GaAs at 2.0 Å", "Ga₂AsP's indices are on its ordered cell's axes, and its (100) is the (110) face of its parent zincblende"], "other_endings": ["in the same DFT with Zr₃GeO₈ ending in O, ZrO at 0.6 Å, ZrO at 1.5 Å, O at 1.8 Å (the cut goes through a plane of O₂, and leaves it partly filled, with O), which ranks 0.00 J/m² behind: valence offset +3.27 eV, conduction offset −0.69 eV, dipole +0.95 eV and work of separation 1.22 J/m², with a bare ionisation energy of 7.73 eV for Zr₃GeO₈ and Ga–O nearest across (its joined cell's furthest atom, of O, moved 1.35 Å; less sure, for a rearranged joined cell and the start of a reaction or of mixing)", "in the same DFT with Zr₃GeO₈ ending in ZrO, O at 0.3 Å, ZrO at 1.2 Å, O₂ at 1.8 Å, which ranks 0.03 J/m² behind: valence offset +2.81 eV, conduction offset −1.14 eV, dipole +0.78 eV and work of separation 1.02 J/m², with a bare ionisation energy of 7.44 eV for Zr₃GeO₈ and Ga–O nearest across (its joined cell's furthest atom, of O, moved 1.01 Å)", "another pair of endings ties with the first, in this ranking or in the potential's alone, so its values could have come first"], "bonding": "shortest distance across 1.91 Å (Ga–O, the film's atom first); contacts within 1.17 times their covalent radii and 0.7 Å of both atoms' shortest: Ga–O 3.4 per nm² at 1.91–1.96 Å, P–Zr 3.4 per nm² at 2.62–2.74 Å, Ga–Zr 1.1 per nm² at 3.41 Å", "structure": {"cell_A": [[7.513, 5.796, 0.0], [-7.513, 5.796, 0.0], [0.0, 0.0, 56.0]], "symbols": "O Zr O O Zr O O Ge O O Zr O O Zr O O Zr O O Ge O O Zr O O Zr O O Zr O O Ge O O Zr O O Zr O O Zr O O Ge O O Zr O O Zr O O Zr O O Ge O O Zr O O Zr O O Zr O O Ge O O Zr O O Zr O O Zr O O Ge O O Zr O O Zr O O Zr O O Ge O O Zr O O Zr O O Zr O O Ge O O Zr O O Zr O O Zr O O Ge O O Zr O O Zr O O Zr O O Ge O O Zr O O Zr O O Zr O O Ge O O Zr O Ga As Ga P Ga As Ga P Ga As Ga P Ga As Ga P Ga As Ga P Ga As Ga P Ga As Ga P Ga As Ga P Ga As Ga P Ga As Ga P Ga As Ga P Ga As Ga P Ga As Ga P Ga As Ga P Ga As Ga P Ga As Ga P Ga As Ga P Ga As Ga P Ga As Ga P Ga As Ga P Ga As Ga P Ga As Ga P Ga As Ga P Ga As Ga P", "substrate_atoms": 144, "positions_from_the_learned_potential_A": [[-1.04, 7.32, 7.44], [2.79, 8.81, 8.11], [-4.06, 4.84, 7.78], [1.18, 10.21, 8.78], [-0.04, 6.25, 8.81], [1.57, 7.55, 9.27], [-1.07, 8.64, 9.73], [0.1, 9.93, 10.13], [-3.53, 5.36, 10.69], [-0.98, 6.18, 10.7], [2.49, 7.44, 11.21], [1.12, 9.4, 11.46], [-4.05, 3.16, 12.24], [-4.99, 5.1, 12.37], [0.98, 7.02, 12.52], [-1.44, 6.56, 13.24], [-0.0, 8.54, 13.48], [1.52, 9.82, 13.96], [-3.57, 4.87, 14.05], [2.5, 6.18, 14.61], [1.44, 7.49, 15.17], [-0.99, 8.34, 15.27], [2.5, 9.62, 15.74], [-1.44, 5.8, 15.98], [-4.02, 5.34, 16.7], [-0.0, 7.26, 16.87], [0.99, 9.19, 17.04], [3.57, 8.73, 17.76], [-0.0, 10.7, 18.0], [-0.99, 6.19, 18.48], [1.44, 7.04, 18.57], [2.5, 8.35, 19.13], [1.44, 9.65, 19.7], [-3.49, 4.73, 19.82], [0.01, 6.02, 20.25], [-1.42, 7.95, 20.49], [0.98, 7.55, 21.31], [-0.01, 9.44, 21.41], [-6.47, 5.47, 21.61], [-3.86, 5.14, 22.39], [2.52, 7.0, 22.56], [-1.05, 8.42, 23.0], [1.33, 9.32, 23.48], [-4.83, 4.66, 23.82], [-0.92, 6.1, 24.17], [1.52, 6.8, 24.28], [0.02, 7.92, 24.61], [-3.6, 4.19, 25.07], [1.46, 1.52, 7.44], [-2.21, 8.81, 8.11], [5.96, 4.84, 7.78], [3.69, 4.41, 8.78], [-5.05, 6.25, 8.81], [-3.44, 7.55, 9.27], [1.43, 2.84, 9.73], [2.61, 4.14, 10.13], [6.49, 5.36, 10.69], [-5.99, 6.18, 10.7], [-2.52, 7.44, 11.21], [3.62, 3.61, 11.46], [-1.54, 8.96, 12.24], [5.02, 5.1, 12.37], [-4.03, 7.02, 12.52], [-6.44, 6.56, 13.24], [2.5, 2.74, 13.48], [4.02, 4.03, 13.96], [-1.07, 10.67, 14.05], [-2.5, 6.18, 14.61], [-3.57, 7.49, 15.17], [1.52, 2.54, 15.27], [-2.5, 9.62, 15.74], [-6.44, 5.8, 15.98], [5.99, 5.34, 16.7], [-5.01, 7.26, 16.87], [3.49, 3.39, 17.04], [-1.44, 8.73, 17.76], [2.5, 4.91, 18.0], [-5.99, 6.19, 18.48], [-3.57, 7.04, 18.57], [-2.5, 8.35, 19.13], [3.95, 3.86, 19.7], [-0.97, 10.52, 19.83], [-5.02, 6.02, 20.25], [1.09, 2.11, 20.45], [-4.02, 7.52, 21.3], [2.48, 3.63, 21.37], [3.49, 5.55, 21.53], [6.07, 5.06, 22.36], [-2.46, 6.99, 22.54], [1.39, 2.56, 22.89], [3.65, 3.62, 23.23], [4.92, 4.77, 23.7], [-5.74, 6.1, 24.3], [-3.27, 7.13, 24.35], [2.53, 2.19, 24.52], [-1.98, 9.97, 25.22], [3.97, 7.32, 7.44], [0.29, 3.01, 8.11], [0.95, 4.84, 7.78], [-1.32, 4.41, 8.78], [4.97, 6.25, 8.81], [-0.93, 1.76, 9.27], [-3.57, 2.84, 9.73], [-2.4, 4.14, 10.13], [1.48, 5.36, 10.69], [4.03, 6.18, 10.7], [-0.01, 1.65, 11.21], [-1.39, 3.61, 11.46], [0.96, 3.16, 12.24], [0.01, 5.1, 12.37], [-1.52, 1.23, 12.52], [3.57, 6.56, 13.24], [-2.5, 2.74, 13.48], [-0.99, 4.03, 13.96], [1.44, 4.87, 14.05], [-0.0, 0.39, 14.61], [-1.07, 1.69, 15.17], [4.02, 8.34, 15.27], [-0.0, 3.82, 15.74], [3.57, 5.8, 15.98], [0.99, 5.34, 16.7], [5.01, 7.26, 16.87], [-1.52, 3.39, 17.04], [1.07, 2.93, 17.76], [-2.5, 4.91, 18.0], [4.02, 6.19, 18.48], [-1.07, 1.24, 18.57], [-0.0, 2.55, 19.13], [-1.07, 3.84, 19.7], [1.51, 4.71, 19.79], [4.99, 6.01, 20.24], [3.61, 7.95, 20.45], [-1.54, 1.72, 21.3], [-2.52, 3.66, 21.38], [-1.48, 5.52, 21.54], [1.07, 5.06, 22.29], [-0.01, 1.16, 22.52], [3.87, 8.48, 22.93], [-1.22, 3.51, 23.24], [0.04, 4.71, 23.69], [4.08, 6.27, 24.11], [-0.85, 1.11, 24.3], [-2.41, 2.23, 24.51], [0.99, 4.05, 25.04], [6.29, 6.58, 47.8], [0.65, 5.33, 48.56], [0.66, 4.01, 46.47], [-1.22, 2.58, 46.31], [-1.23, 1.18, 44.38], [0.65, 5.44, 44.44], [0.65, 4.0, 42.47], [-1.23, 2.58, 42.47], [-1.23, 1.2, 40.53], [0.65, 5.47, 40.53], [0.65, 4.0, 38.58], [-1.23, 2.58, 38.58], [-1.23, 1.2, 36.64], [0.65, 5.47, 36.64], [0.65, 4.0, 34.7], [-1.23, 2.58, 34.7], [-1.23, 1.2, 32.76], [0.65, 5.47, 32.76], [0.65, 4.0, 30.8], [-1.24, 2.59, 30.84], [-1.33, 1.29, 28.85], [0.67, 5.4, 28.83], [0.63, 3.86, 26.89], [-1.39, 2.71, 26.99], [-4.98, 6.58, 47.8], [4.41, 5.33, 48.56], [4.41, 4.01, 46.47], [2.53, 2.58, 46.31], [-4.98, 6.97, 44.38], [4.41, 5.44, 44.44], [4.4, 4.0, 42.47], [2.53, 2.58, 42.47], [-4.99, 7.0, 40.53], [4.4, 5.47, 40.53], [4.4, 4.0, 38.58], [2.53, 2.58, 38.58], [-4.99, 7.0, 36.64], [4.4, 5.47, 36.64], [4.4, 4.0, 34.7], [2.53, 2.58, 34.7], [-4.99, 7.0, 32.76], [4.4, 5.47, 32.76], [4.43, 4.04, 30.76], [2.54, 2.62, 30.89], [-4.94, 7.07, 28.97], [4.44, 5.47, 28.75], [4.68, 3.83, 26.88], [2.61, 2.64, 27.1], [2.53, 6.58, 47.8], [-3.11, 5.33, 48.56], [-3.1, 4.01, 46.47], [2.53, 8.38, 46.31], [2.53, 6.97, 44.38], [-3.1, 5.44, 44.44], [-3.11, 4.0, 42.47], [2.53, 8.37, 42.47], [2.53, 7.0, 40.53], [-3.11, 5.47, 40.53], [-3.11, 4.0, 38.58], [2.53, 8.37, 38.58], [2.53, 7.0, 36.64], [-3.11, 5.47, 36.64], [-3.11, 4.0, 34.7], [2.53, 8.37, 34.7], [2.53, 7.0, 32.76], [-3.11, 5.47, 32.76], [-3.13, 3.99, 30.8], [2.52, 8.35, 30.82], [2.51, 6.94, 28.87], [-3.16, 5.5, 28.88], [-3.36, 4.01, 26.98], [2.46, 8.23, 26.92], [-1.23, 6.58, 47.8], [-6.86, 5.33, 48.56], [0.66, 9.8, 46.47], [-1.22, 8.38, 46.31], [-1.23, 6.97, 44.38], [-6.86, 5.44, 44.44], [0.65, 9.79, 42.47], [-1.23, 8.37, 42.47], [-1.23, 7.0, 40.53], [-6.87, 5.47, 40.53], [0.65, 9.79, 38.58], [-1.23, 8.37, 38.58], [-1.23, 7.0, 36.64], [-6.87, 5.47, 36.64], [0.65, 9.79, 34.7], [-1.23, 8.37, 34.7], [-1.23, 7.0, 32.76], [-6.87, 5.47, 32.76], [0.65, 9.81, 30.82], [-1.23, 8.37, 30.85], [-1.19, 6.86, 29.03], [-6.89, 5.63, 28.93], [0.7, 9.5, 27.56], [-1.1, 8.15, 27.13]], "relaxed_positions_A": [[-1.04, 7.32, 7.44], [2.79, 8.81, 8.11], [-4.06, 4.84, 7.78], [1.18, 10.21, 8.78], [-0.04, 6.25, 8.81], [1.57, 7.55, 9.27], [-1.07, 8.64, 9.73], [0.1, 9.93, 10.13], [-3.53, 5.36, 10.69], [-0.98, 6.18, 10.7], [2.49, 7.44, 11.21], [1.12, 9.4, 11.46], [-4.05, 3.16, 12.24], [-4.99, 5.1, 12.37], [0.98, 7.02, 12.52], [-1.44, 6.56, 13.24], [0.0, 8.54, 13.48], [1.52, 9.82, 13.96], [-3.57, 4.87, 14.05], [2.5, 6.18, 14.61], [1.44, 7.49, 15.17], [-0.99, 8.34, 15.27], [2.5, 9.62, 15.74], [-1.44, 5.8, 15.98], [-4.02, 5.34, 16.7], [0.0, 7.26, 16.87], [0.99, 9.19, 17.04], [3.57, 8.73, 17.76], [0.0, 10.7, 18.0], [-0.99, 6.19, 18.48], [1.44, 7.04, 18.57], [2.5, 8.35, 19.13], [1.43, 9.64, 19.68], [-3.5, 4.73, 19.8], [0.01, 6.02, 20.27], [-1.41, 7.96, 20.48], [0.99, 7.54, 21.3], [-0.02, 9.44, 21.41], [-6.48, 5.48, 21.6], [-3.88, 5.13, 22.37], [2.52, 7.01, 22.58], [-1.05, 8.43, 23.0], [1.34, 9.3, 23.45], [-4.83, 4.65, 23.81], [-0.94, 6.1, 24.16], [1.51, 6.77, 24.26], [0.02, 7.92, 24.63], [-3.6, 4.19, 25.05], [1.46, 1.52, 7.44], [-2.21, 8.81, 8.11], [5.96, 4.84, 7.78], [3.69, 4.41, 8.78], [-5.05, 6.25, 8.81], [-3.44, 7.55, 9.27], [1.43, 2.84, 9.73], [2.61, 4.14, 10.13], [6.49, 5.36, 10.69], [-5.99, 6.18, 10.7], [-2.52, 7.44, 11.21], [3.62, 3.61, 11.46], [-1.54, 8.96, 12.24], [5.02, 5.1, 12.37], [-4.03, 7.02, 12.52], [-6.44, 6.56, 13.24], [2.5, 2.74, 13.48], [4.02, 4.03, 13.96], [-1.07, 10.67, 14.05], [-2.5, 6.18, 14.61], [-3.57, 7.49, 15.17], [1.52, 2.54, 15.27], [-2.5, 9.62, 15.74], [-6.44, 5.8, 15.98], [5.99, 5.34, 16.7], [-5.01, 7.26, 16.87], [3.49, 3.39, 17.04], [-1.44, 8.73, 17.76], [2.5, 4.91, 18.0], [-5.99, 6.19, 18.48], [-3.57, 7.04, 18.57], [-2.5, 8.35, 19.13], [3.94, 3.85, 19.68], [-0.98, 10.52, 19.81], [-5.02, 6.02, 20.27], [1.1, 2.11, 20.44], [-4.01, 7.52, 21.28], [2.47, 3.63, 21.37], [3.47, 5.56, 21.52], [6.04, 5.06, 22.34], [-2.47, 6.99, 22.56], [1.38, 2.56, 22.88], [3.65, 3.62, 23.22], [4.92, 4.77, 23.7], [-5.76, 6.09, 24.28], [-3.3, 7.13, 24.35], [2.5, 2.18, 24.53], [-1.95, 9.98, 25.21], [3.97, 7.32, 7.44], [0.29, 3.01, 8.11], [0.95, 4.84, 7.78], [-1.32, 4.41, 8.78], [4.97, 6.25, 8.81], [-0.93, 1.76, 9.27], [-3.57, 2.84, 9.73], [-2.4, 4.14, 10.13], [1.48, 5.36, 10.69], [4.03, 6.18, 10.7], [-0.01, 1.65, 11.21], [-1.39, 3.61, 11.46], [0.96, 3.16, 12.24], [0.01, 5.1, 12.37], [-1.52, 1.23, 12.52], [3.57, 6.56, 13.24], [-2.5, 2.74, 13.48], [-0.99, 4.03, 13.96], [1.44, 4.87, 14.05], [0.0, 0.39, 14.61], [-1.07, 1.69, 15.17], [4.02, 8.34, 15.27], [0.0, 3.82, 15.74], [3.57, 5.8, 15.98], [0.99, 5.34, 16.7], [5.01, 7.26, 16.87], [-1.52, 3.39, 17.04], [1.07, 2.93, 17.76], [-2.5, 4.91, 18.0], [4.02, 6.19, 18.48], [-1.07, 1.24, 18.57], [0.0, 2.55, 19.13], [-1.08, 3.84, 19.68], [1.5, 4.71, 19.77], [4.99, 6.01, 20.26], [3.62, 7.95, 20.44], [-1.54, 1.71, 21.29], [-2.53, 3.66, 21.38], [-1.5, 5.53, 21.53], [1.04, 5.05, 22.26], [-0.01, 1.16, 22.52], [3.86, 8.49, 22.92], [-1.22, 3.51, 23.22], [0.04, 4.72, 23.69], [4.08, 6.28, 24.1], [-0.85, 1.11, 24.29], [-2.41, 2.24, 24.51], [0.98, 4.04, 25.02], [6.26, 6.6, 47.8], [0.63, 5.35, 48.56], [0.63, 4.03, 46.47], [-1.25, 2.61, 46.32], [-1.25, 1.2, 44.38], [0.63, 5.46, 44.44], [0.62, 4.02, 42.47], [-1.26, 2.6, 42.47], [-1.26, 1.22, 40.53], [0.62, 5.5, 40.53], [0.62, 4.02, 38.59], [-1.26, 2.6, 38.59], [-1.26, 1.22, 36.64], [0.62, 5.5, 36.64], [0.62, 4.02, 34.7], [-1.26, 2.6, 34.7], [-1.26, 1.22, 32.76], [0.62, 5.5, 32.76], [0.62, 4.01, 30.81], [-1.27, 2.61, 30.84], [-1.36, 1.32, 28.87], [0.64, 5.42, 28.83], [0.62, 3.88, 26.89], [-1.42, 2.73, 26.99], [-5.01, 6.6, 47.8], [4.38, 5.35, 48.56], [4.39, 4.03, 46.47], [2.51, 2.61, 46.32], [-5.01, 7.0, 44.38], [4.38, 5.46, 44.44], [4.38, 4.02, 42.47], [2.5, 2.6, 42.47], [-5.01, 7.02, 40.53], [4.38, 5.5, 40.53], [4.38, 4.02, 38.59], [2.5, 2.6, 38.59], [-5.01, 7.02, 36.64], [4.38, 5.5, 36.64], [4.38, 4.02, 34.7], [2.5, 2.6, 34.7], [-5.01, 7.02, 32.76], [4.38, 5.5, 32.76], [4.39, 4.07, 30.77], [2.52, 2.64, 30.88], [-4.95, 7.09, 28.98], [4.4, 5.49, 28.74], [4.67, 3.85, 26.87], [2.6, 2.66, 27.1], [2.5, 6.6, 47.8], [-3.13, 5.35, 48.56], [-3.13, 4.03, 46.47], [2.51, 8.4, 46.32], [2.51, 7.0, 44.38], [-3.13, 5.46, 44.44], [-3.13, 4.02, 42.47], [2.5, 8.4, 42.47], [2.5, 7.02, 40.53], [-3.13, 5.5, 40.53], [-3.13, 4.02, 38.59], [2.5, 8.4, 38.59], [2.5, 7.02, 36.64], [-3.13, 5.5, 36.64], [-3.13, 4.02, 34.7], [2.5, 8.4, 34.7], [2.5, 7.02, 32.76], [-3.13, 5.5, 32.76], [-3.16, 4.02, 30.81], [2.49, 8.37, 30.81], [2.47, 6.97, 28.87], [-3.18, 5.52, 28.87], [-3.38, 4.02, 26.98], [2.41, 8.27, 26.91], [-1.25, 6.6, 47.8], [-6.89, 5.35, 48.56], [0.63, 9.83, 46.47], [-1.25, 8.4, 46.32], [-1.25, 7.0, 44.38], [-6.89, 5.46, 44.44], [0.62, 9.82, 42.47], [-1.26, 8.4, 42.47], [-1.26, 7.02, 40.53], [-6.89, 5.5, 40.53], [0.62, 9.82, 38.59], [-1.26, 8.4, 38.59], [-1.26, 7.02, 36.64], [-6.89, 5.5, 36.64], [0.62, 9.82, 34.7], [-1.26, 8.4, 34.7], [-1.26, 7.02, 32.76], [-6.89, 5.5, 32.76], [0.63, 9.83, 30.82], [-1.26, 8.41, 30.85], [-1.21, 6.89, 29.04], [-6.91, 5.67, 28.92], [0.65, 9.55, 27.56], [-1.11, 8.16, 27.12]], "largest_force_eV_per_A": 0.079}, "run_times": ["structure search with the learned potential PET-MAD and D3 (240 atoms): 1,430 s on 16 vCPUs (AMD EPYC).", "r²SCAN+rVV10 potentials and edges of a bulk crystal in our DFT code, 2 runs (4 to 12 atoms): 7 to 9 s each on 16 vCPUs (Intel Xeon).", "HSE06 band edges of a bulk crystal in our DFT code, 2 runs (4 to 12 atoms): 6 to 13 s each on 16 vCPUs (AMD EPYC).", "r²SCAN+rVV10 relaxation of a slab in our DFT code, 7 runs (96 to 240 atoms): 41 to 983 s each on 16 vCPUs (AMD EPYC, Intel Xeon).", "r²SCAN+rVV10 single point of a slab in our DFT code, 7 runs (96 to 240 atoms): 56 to 404 s each on 16 vCPUs (AMD EPYC, Intel Xeon)."]}